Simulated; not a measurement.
{"series": "Local modes of v_Be–H_i in wurtzite BeO, by charge", "what_changes": "the charge", "about": "These values are gathered from the members' own records, and the series may have further members that aren't given here. A pair of members is compared in the methods that have both. The methods disagree on it if two put it in opposite orders, each by more than any stated margin, and it's otherwise too close to tell if one is within that margin. Signs are counted likewise. A percentage is null where the mean size is within the margin. Agreement between methods doesn't show that they're right.", "quantities": [{"quantity": "the harmonic wavenumber of the highest local vibrational mode of the defect's light atoms and their neighbours, in cm⁻¹", "methods_and_checks": ["Plane-wave PAW DFT in VASP, by finite displacements, in cells of 64 to 224 sites. Each method relaxes the defect itself, on one fixed lattice. A mode counts as local only outside the host's phonon bands, so a defect with none may still vibrate faster than one whose mode lies in a gap between them. Another method's value is for the mode that is highest in r²SCAN, though it may not be that method's own highest. It's r²SCAN's value times their ratio, which may be from a smaller cell or fewer k-points. A small v is a vacancy. For modes of H, r²SCAN passed a check against 43 measured lines, mostly stretches, in Si, Ge, III–V and II–VI compounds and oxides. Taking the anharmonic fundamental where one is given, it was 3.3% off on average and 12% at worst, and its changes between defects in one host were 15% off, with the right sign in all 61 that were over 3%. Ten of those stretches have only a harmonic value, which was 5% too high on average. With the same anharmonic shifts, HSE06 was about 4% off (mostly too high), PBEsol 6% (mostly too low) and RPBE 3%."], "members": [{"member": "-1", "note": "In r²SCAN it lies 197% above the host's phonon bands. The light atom with the largest share is H (94%), which is nearest to O at 1.00 Å.", "r²SCAN": 3231.0, "HSE06": 3308.0, "PBEsol": 2978.0, "RPBE": 3119.0}, {"member": "0", "note": "In r²SCAN it lies 209% above the host's phonon bands. The light atom with the largest share is H (94%), which is nearest to O at 0.99 Å. A small gap between its levels may soften it.", "r²SCAN": 3363.0, "HSE06": 3364.0}], "agreement": {"margin": 10.0, "all methods": {"on_each_member's_sign": {"agree": 2, "disagree": 0}, "on_each_pair's_order": {"agree": 1, "disagree": 0}}, "HSE06 against r²SCAN": {"on_each_member's_sign": {"agree": 2, "disagree": 0}, "on_each_pair's_order": {"agree": 1, "disagree": 0}, "mean_difference": 39.0, "mean_absolute_difference_as_percent_of_the_mean_size": 1.2, "mean_absolute_difference_in_changes_between_members_as_percent_of_their_mean_size": 57.6}}}]}